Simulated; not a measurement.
{"series": "Wet etching by HF₂⁻, with 6 further water molecules: Si–SiH₃, with H or SiH₃ on the centre", "what_changes": "the number of SiH₃ groups on the centre", "about": "These values are gathered from the members' own records, and the series may have further members that aren't given here. A pair of members is compared in the methods that have both. The methods disagree on it if two put it in opposite orders, each by more than any stated margin, and it's otherwise too close to tell if one is within that margin. Signs are counted likewise. A percentage is null where the mean size is within the margin. Agreement between methods doesn't show that they're right.", "quantities": [{"quantity": "the free-energy barrier at 25 °C, in kJ/mol, as the largest rise from the separate reactants, their complex or an intermediate", "methods_and_checks": ["Each cluster is a free molecule, whose name gives the bond that breaks after a dash, or as atoms 1 and 2 of its SMILES, and one step's rate isn't a film's etch rate. The functionals' values are def2-TZVPD single points by PySCF 2.15.1, in SMD water unless another continuum is named, on B3LYP-D4's structures, which a learned potential proposed, and with B3LYP-D4's vibrations. Any CCSD(T) is Psi4 1.11's DLPNO, with MP2's correction to the basis limit and ωB97M-V's solvation. The separate reactants are the cluster alone, and the etchant with its waters, each at 1 mol/L but for water, which is pure. Every method's barrier is along the path whose top is the lowest found by ωB97M-V, though it may start from a minimum beside that path, and every method's highest free energy is on that same path, which needn't be the lowest by the other methods. These calculations missed their check against measurements. ωB97M-V's barriers are 13 kJ/mol (17%) off on average for molecules in water, and order 49 of 53 clearly different pairs rightly, but its differences are about as far off as the measured ones are large. Against films' etch rates it's 27 kJ/mol (30%) off for Si, Ge and their compounds, and 44 (54%) too low for metals' oxides. It orders only 24 of 35 clear pairs of films rightly, and wrongly makes nitride faster than silica in dilute HF, and Ge slower than Si in H₂O₂."], "members": [{"member": "SiH₃–SiH₃", "note": "Direct.", "ωB97M-V": 103.9, "PBE0-D3(BJ)": 104.0, "r²SCAN-D4": 100.2, "LC-ωPBE-D3(BJ)": 112.5, "ωB97M-V in C-PCM": 106.6}, {"member": "SiH₂(SiH₃)–SiH₃", "note": "Associative. Its record lists a doubt.", "ωB97M-V": 111.5, "PBE0-D3(BJ)": 118.3, "r²SCAN-D4": 119.6, "LC-ωPBE-D3(BJ)": 128.3, "ωB97M-V in C-PCM": 112.4}, {"member": "SiH(SiH₃)₂–SiH₃", "note": "Associative. Its record lists a doubt.", "ωB97M-V": 123.8, "PBE0-D3(BJ)": 139.5, "r²SCAN-D4": 136.6, "LC-ωPBE-D3(BJ)": 144.3, "ωB97M-V in C-PCM": 127.5}], "agreement": {"margin": 4.0, "all methods": {"on_each_member's_sign": {"agree": 3, "disagree": 0}, "on_each_pair's_order": {"agree": 3, "disagree": 0}}, "PBE0-D3(BJ) against ωB97M-V": {"on_each_member's_sign": {"agree": 3, "disagree": 0}, "on_each_pair's_order": {"agree": 3, "disagree": 0}, "mean_difference": 7.53, "mean_absolute_difference_as_percent_of_the_mean_size": 6.7, "mean_absolute_difference_in_changes_between_members_as_percent_of_their_mean_size": 78.4}, "r²SCAN-D4 against ωB97M-V": {"on_each_member's_sign": {"agree": 3, "disagree": 0}, "on_each_pair's_order": {"agree": 3, "disagree": 0}, "mean_difference": 5.73, "mean_absolute_difference_as_percent_of_the_mean_size": 7.3, "mean_absolute_difference_in_changes_between_members_as_percent_of_their_mean_size": 82.9}, "LC-ωPBE-D3(BJ) against ωB97M-V": {"on_each_member's_sign": {"agree": 3, "disagree": 0}, "on_each_pair's_order": {"agree": 3, "disagree": 0}, "mean_difference": 15.3, "mean_absolute_difference_as_percent_of_the_mean_size": 13.5, "mean_absolute_difference_in_changes_between_members_as_percent_of_their_mean_size": 59.8}, "ωB97M-V in C-PCM against ωB97M-V": {"on_each_member's_sign": {"agree": 3, "disagree": 0}, "on_each_pair's_order": {"agree": 3, "disagree": 0}, "mean_difference": 2.43, "mean_absolute_difference_as_percent_of_the_mean_size": 2.2, "mean_absolute_difference_in_changes_between_members_as_percent_of_their_mean_size": 14.1}}}, {"quantity": "the path's highest free energy above the separate reactants at 25 °C, in kJ/mol", "methods_and_checks": ["Each cluster is a free molecule, whose name gives the bond that breaks after a dash, or as atoms 1 and 2 of its SMILES, and one step's rate isn't a film's etch rate. The functionals' values are def2-TZVPD single points by PySCF 2.15.1, in SMD water unless another continuum is named, on B3LYP-D4's structures, which a learned potential proposed, and with B3LYP-D4's vibrations. Any CCSD(T) is Psi4 1.11's DLPNO, with MP2's correction to the basis limit and ωB97M-V's solvation. The separate reactants are the cluster alone, and the etchant with its waters, each at 1 mol/L but for water, which is pure. Every method's barrier is along the path whose top is the lowest found by ωB97M-V, though it may start from a minimum beside that path, and every method's highest free energy is on that same path, which needn't be the lowest by the other methods. These calculations missed their check against measurements. ωB97M-V's barriers are 13 kJ/mol (17%) off on average for molecules in water, and order 49 of 53 clearly different pairs rightly, but its differences are about as far off as the measured ones are large. Against films' etch rates it's 27 kJ/mol (30%) off for Si, Ge and their compounds, and 44 (54%) too low for metals' oxides. It orders only 24 of 35 clear pairs of films rightly, and wrongly makes nitride faster than silica in dilute HF, and Ge slower than Si in H₂O₂."], "members": [{"member": "SiH₃–SiH₃", "ωB97M-V": 103.9, "PBE0-D3(BJ)": 104.0, "r²SCAN-D4": 100.2, "LC-ωPBE-D3(BJ)": 112.5, "ωB97M-V in C-PCM": 106.6}, {"member": "SiH₂(SiH₃)–SiH₃", "ωB97M-V": 111.5, "PBE0-D3(BJ)": 118.3, "r²SCAN-D4": 119.6, "LC-ωPBE-D3(BJ)": 128.3, "ωB97M-V in C-PCM": 112.4}, {"member": "SiH(SiH₃)₂–SiH₃", "ωB97M-V": 123.8, "PBE0-D3(BJ)": 139.5, "r²SCAN-D4": 136.6, "LC-ωPBE-D3(BJ)": 144.3, "ωB97M-V in C-PCM": 127.5}], "agreement": {"margin": 4.0, "all methods": {"on_each_member's_sign": {"agree": 3, "disagree": 0}, "on_each_pair's_order": {"agree": 3, "disagree": 0}}, "PBE0-D3(BJ) against ωB97M-V": {"on_each_member's_sign": {"agree": 3, "disagree": 0}, "on_each_pair's_order": {"agree": 3, "disagree": 0}, "mean_difference": 7.53, "mean_absolute_difference_as_percent_of_the_mean_size": 6.7, "mean_absolute_difference_in_changes_between_members_as_percent_of_their_mean_size": 78.4}, "r²SCAN-D4 against ωB97M-V": {"on_each_member's_sign": {"agree": 3, "disagree": 0}, "on_each_pair's_order": {"agree": 3, "disagree": 0}, "mean_difference": 5.73, "mean_absolute_difference_as_percent_of_the_mean_size": 7.3, "mean_absolute_difference_in_changes_between_members_as_percent_of_their_mean_size": 82.9}, "LC-ωPBE-D3(BJ) against ωB97M-V": {"on_each_member's_sign": {"agree": 3, "disagree": 0}, "on_each_pair's_order": {"agree": 3, "disagree": 0}, "mean_difference": 15.3, "mean_absolute_difference_as_percent_of_the_mean_size": 13.5, "mean_absolute_difference_in_changes_between_members_as_percent_of_their_mean_size": 59.8}, "ωB97M-V in C-PCM against ωB97M-V": {"on_each_member's_sign": {"agree": 3, "disagree": 0}, "on_each_pair's_order": {"agree": 3, "disagree": 0}, "mean_difference": 2.43, "mean_absolute_difference_as_percent_of_the_mean_size": 2.2, "mean_absolute_difference_in_changes_between_members_as_percent_of_their_mean_size": 14.1}}}]}